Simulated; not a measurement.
{"formula": "Cs4WF10", "space_group": "I4", "property": "orbital make-up of the electronic states", "method": {"name": "r²SCAN, with Löwdin's projections of the states", "program": "our DFT code", "known_error": "In our tests on 61 crystals, our DFT code and VASP agreed within 0.05 eV on a centre and 1 point on a share nine times in ten, but another choice of orbitals often changes a share by 10 to 60% of itself, and typically moves a centre by 0.1 eV, or by 0.3 for an early metal's d and 0.7 for a metal's p."}, "notes": ["Our DFT code projects the states on free atoms' orbitals, made orthogonal by Löwdin's method, and our own script averages over energy, so counts and shares are approximate.", "A shell's centre is the mean energy of the middle 80% of its filled states, over all its element's atoms, and its marks are the means around their 10% and 90% points. Its count includes its share of the bonds, so a formally empty shell has one too.", "What a shell has below the lowest energy that is counted, as in the 2s bands of N, O and F, is left out, so its count can be short.", "Energies are from the valence-band top, and states are counted down to −12 eV, or −17 for Cs 5p. A shell may have gaps between its marks, so its centre is a mean and needn't be a level. Weight in a distant band can pull a mark far out, and the centre too.", "The shares of the highest filled and the lowest empty state are means over any states that are degenerate with them. Those within 0.3 eV can differ, since a flatter band nearby can outweigh that state.", "The rest of the states lies in shells that aren't named, such as most elements' outer s, or in no orbital, as between the atoms. Most metals' empty p shells aren't projected on, so their neighbours' counts and shares take in part of that weight.", "The empty d shell of Cs isn't projected on, so the other atoms' shares take in part of that weight.", "These states are calculated without spin–orbit coupling, which would split Cs 5p and W 5d.", "The remaining notes are on the crystal's structure and ground state.", "The gap of a halide in r²SCAN is typically 25 to 35% too narrow, by our tests."], "caution": "The crystal's structure or ground state is in some doubt; see the notes after the results.", "values": {"filled_shells": {"Cs 5p": {"electrons_per_atom": 5.9, "centre_eV": -5.34, "lower_mark_eV": -5.9, "upper_mark_eV": -4.5}, "W 5d": {"electrons_per_atom": 2.6, "centre_eV": -5.85, "lower_mark_eV": -6.2, "upper_mark_eV": -5.0}, "F 2p": {"electrons_per_atom": 5.6, "centre_eV": -2.75, "lower_mark_eV": -5.8, "upper_mark_eV": -0.1}}, "shares_within_0.3_eV_of_the_valence_band_top_percent": {"F 2p": 93, "the rest": 7}, "shares_within_0.3_eV_of_the_conduction_band_bottom_percent": {"W 5d": 68, "F 2p": 27, "the rest": 5}, "shares_of_the_highest_filled_state_percent": {"F 2p": 97, "the rest": 3}, "shares_of_the_lowest_empty_state_percent": {"W 5d": 68, "F 2p": 26, "the rest": 6}}, "structure": {"cell": {"a": 10.073, "c": 6.849}, "sites": [["Cs", "8c", 0.1223, 0.3213, 0], ["W", "2a", 0, 0, 0.4252], ["F", "4b", 0, 0.5, 0.2489], ["F", "8c", 0.0666, 0.8524, 0.2684], ["F", "8c", 0.0578, 0.1522, 0.5767]], "relaxed_in": "r²SCAN", "starting_structure": "a guess, made by putting other elements into another crystal's structure, and relaxing or resizing it with learned potentials"}, "ground_state": {"method": "r²SCAN", "program": "our DFT code", "energy_above_hull_meV_per_atom": 0, "magnetic_order": "none"}, "notes_on_the_results": {"notes": ["The highest energy at which Cs 5p holds most of the states is −4.78 eV, and the next band begins 0.65 eV above that.", "The remaining notes are on the crystal's structure and ground state.", "The crystal's relaxation moved far from the starting structure."]}, "run_times": {"this_property": ["Our DFT code, r²SCAN single point with density of states (15 atoms, 5×5×5 k-mesh, 10×10×10 k-mesh for the density of states): 65 s on 16 vCPUs (Intel Xeon)."]}}